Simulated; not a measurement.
{"series": "Adsorption of water and the alcohols, ROH, on bare NiSi(010), in the setting Pnma, whose b is the shortest axis", "what_changes": "the group R", "about": "These values are gathered from the members' own records, and the series may have further members that aren't given here. A pair of members is compared in the methods that have both. The methods disagree on it if two put it in opposite orders, each by more than any stated margin, and it's otherwise too close to tell if one is within that margin. Signs are counted likewise. A percentage is null where the mean size is within the margin. Agreement between methods doesn't show that they're right.", "quantities": [{"quantity": "adsorption energy, in eV", "methods_and_checks": ["Plane-wave PAW DFT, with one adsorbate in a periodic slab's cell. A learned potential proposed the poses, r²SCAN+rVV10 relaxed the best, and the other functionals took its lowest structure, which they relaxed again on metals and left as it was elsewhere, so another form may be lower in them. Each value is for the lowest structure found in which the adsorbate stays whole, counted from the clean slab and the free adsorbate, and is negative for binding. A member that reacted in every start, or in effect in its lowest structure, is missing. Reactions weren't searched for and no barrier was calculated, so a member with no remark on a lower product may be only metastable too. Members can also differ in their cell, as each one's coverage shows, and unlike surfaces in their slab's thickness and in how fully they're ended."], "members": [{"member": "H2O", "note": "0.9 per nm²; O bonded to the surface's Si at 1.90 Å; counted from a metastable form of the clean slab; its class is unchecked against measurements", "r²SCAN+rVV10": -0.81, "rev-vdW-DF2": -0.61, "vdW-DF2": -0.28, "RPBE": -0.27}, {"member": "MeOH", "note": "0.9 per nm²; O bonded to the surface's Si at 1.86 Å; counted from a metastable form of the clean slab; its class is unchecked against measurements", "r²SCAN+rVV10": -1.11, "rev-vdW-DF2": -0.9, "vdW-DF2": -0.55, "RPBE": -0.36}, {"member": "EtOH", "note": "0.9 per nm²; O bonded to the surface's Si at 1.85 Å; counted from a metastable form of the clean slab; its class is unchecked against measurements", "r²SCAN+rVV10": -1.2, "rev-vdW-DF2": -0.98, "vdW-DF2": -0.62}, {"member": "iPrOH", "note": "0.9 per nm²; O bonded to the surface's Si at 1.84 Å; counted from a metastable form of the clean slab; its class is unchecked against measurements", "r²SCAN+rVV10": -1.28, "rev-vdW-DF2": -1.06, "vdW-DF2": -0.69}, {"member": "tBuOH", "note": "0.9 per nm²; O bonded to the surface's Si at 1.83 Å; counted from a metastable form of the clean slab; its class is unchecked against measurements", "r²SCAN+rVV10": -1.33, "rev-vdW-DF2": -1.1, "vdW-DF2": -0.72}, {"member": "phenol", "note": "0.9 per nm²; C bonded to the surface's Si at 1.97 Å; counted from a metastable form of the clean slab; its class is unchecked against measurements; its own record has a doubt", "r²SCAN+rVV10": -1.77, "rev-vdW-DF2": -1.4, "vdW-DF2": 0.02}], "agreement": {"margin": 0.05, "all methods": {"on_each_member's_sign": {"agree": 5, "disagree": 0, "too_close_to_tell": 1}, "on_each_pair's_order": {"agree": 9, "disagree": 5, "too_close_to_tell": 1}}, "rev-vdW-DF2 against r²SCAN+rVV10": {"on_each_member's_sign": {"agree": 6, "disagree": 0}, "on_each_pair's_order": {"agree": 14, "disagree": 0, "too_close_to_tell": 1}, "mean_difference": 0.242, "mean_absolute_difference_as_percent_of_the_mean_size": 19.3, "mean_absolute_difference_in_changes_between_members_as_percent_of_their_mean_size": 16.4}, "vdW-DF2 against r²SCAN+rVV10": {"on_each_member's_sign": {"agree": 5, "disagree": 0, "too_close_to_tell": 1}, "on_each_pair's_order": {"agree": 9, "disagree": 5, "too_close_to_tell": 1}, "mean_difference": 0.777, "mean_absolute_difference_as_percent_of_the_mean_size": 62.1, "mean_absolute_difference_in_changes_between_members_as_percent_of_their_mean_size": 116.6}, "RPBE against r²SCAN+rVV10": {"on_each_member's_sign": {"agree": 2, "disagree": 0}, "on_each_pair's_order": {"agree": 1, "disagree": 0}, "mean_difference": 0.645, "mean_absolute_difference_as_percent_of_the_mean_size": 67.2, "mean_absolute_difference_in_changes_between_members_as_percent_of_their_mean_size": 70.0}}}]}